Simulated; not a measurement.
{"property": "nucleation of a metal on a surface: a small cluster, flat against heaped", "metal": "Pd", "atoms": 2, "substrate": "W(110)", "series": ["Pd clusters on W(110), by the number of atoms", "Clusters of 2 atoms on W(110), by the metal", "Clusters of 2 Pd atoms, by the substrate"], "slab": "The slab was cut from the bulk crystal, and its lowest 48 atoms are held. Its cell has 96 atoms.", "method": "Plane-wave PAW DFT, with a dipole correction, a 3×3 k-mesh and 0.15 eV of Gaussian smearing, from which the energies are extrapolated to none. r²SCAN+rVV10 (cutoff 450 eV) chose the structures. RPBE (420 eV) and PBEsol (420 eV) relaxed those again wherever they give a value, with no wider search. Each of these has its own lattice constant. In the DFT code each final energy had a search for lower electronic states with collinear spins, which doesn't try every magnetic order. There is no spin–orbit, zero-point or thermal term, and no vibrations were calculated. The free atom is in each method's lowest state, which needn't be the real atom's.", "search": "The learned potentials PET-MAD-S v1.6.0 and PET-OMat-S v1.0.0 (with D3) relaxed 200 random, grown and altered starts, and any that split or came within 4.3 Å of its periodic image was dropped. r²SCAN+rVV10 at 450 eV on a 2×2 k-mesh shifted off Γ began to relax 5 of their low structures, and went on with 3, of which 1 had the full settings. A potential also chose some of the relaxations' steps, but every structure here ends on DFT's own forces (at most 0.06 eV/Å, or 0.08 in the other relaxed methods).", "definitions": "A cluster is heaped if an atom sits on top of others, or stands over 1.2 Å above one and clearly further from the slab, so an upright one counts. Any other is called flat, and can be tilted, puckered or even three-dimensional. Either may be a saddle. One under which a bond of the slab has parted counts apart, as reacted. Reactions, alloying and defects weren't searched for. But for their difference, the energies are of the lower of flat and heaped, and a positive binding is a gain.", "known_errors": "This method missed our own marks against measurements. In r²SCAN+rVV10, dimers' binding on metals had a median error of 47% (0.09 eV; always guessing the measured median gives 34%), too strong in 6 of 14, with the right sign in 10 of 11 changes over 0.1 eV. Lone atoms' binding, nearly all on metals, had a median error of 26% (0.53 eV; always guessing the measured median gives 15%), too strong in 21 of 26, with the right sign in 48 of 62 changes over 0.1 eV. Whether the flat cluster of six is the lower gave the observed wetting in 50 of 59 pairs, and wrongly said 'wets' in 9 and 'does not wet' in 0, while guessing that metals alone are wetted gets 50. No nitride, silica or passivated face was among these. A search of twice the effort from another seed, on 25 random pairs of this sort, ended over 0.1 eV lower for 8 of 129 structures and as much higher for 1 (by at most 1.2 eV, or 11% of that one's binding against free atoms). It found 6 forms that the first hadn't, and missed 3. With a denser mesh (and a metal one layer thicker) or a wider sheet, the binding per atom of 12 clusters of four against free atoms moved by at most 0.09 eV (2%). Heaped less flat moved by at most 0.11 eV (10% of its mean size), but for one case whose new search missed the lowest heap, by 2.0 eV.", "doubts": ["Bulk Pd is magnetic in r²SCAN+rVV10 and RPBE, which the real metal isn't."], "energies_eV": {"binding per atom, against lone adatoms": {"r²SCAN+rVV10": 0.05, "RPBE": 0.01, "PBEsol": 0.05}, "binding of the last atom, against a lone adatom": {"r²SCAN+rVV10": 0.09, "RPBE": 0.01, "PBEsol": 0.11}, "energy per atom over the bulk metal": {"r²SCAN+rVV10": -0.64, "RPBE": -0.89, "PBEsol": -0.64}, "binding per atom, against free atoms": {"r²SCAN+rVV10": 5.08, "RPBE": 3.98, "PBEsol": 5.08}}, "agreement_on_the_sign": {"binding per atom, against lone adatoms": "too close to tell, as a value is within 0.04 eV of zero"}, "forms_not_found": {"heaped": "The potentials' search gave no heaped structure, so DFT tried none."}, "structures_in_r²SCAN+rVV10": {"surface_cell_ang": [[10.95, -7.74], [7.3, 10.33]], "flat": {"shape": "a line", "raised_atoms": 0, "distances_between_neighbours_ang": [2.87], "each_atom's_nearest_in_the_slab_ang": ["W 2.55, W 2.57, W 2.93", "W 2.55, W 2.58, W 2.87"], "heights_over_the_clean_slab's_highest_atom_but_H_ang": [1.98, 1.98], "largest_move_of_a_slab_atom_but_H_ang": 0.1, "bader_charge_e": -1.03, "atoms'_Hirshfeld_moments_muB": [0.0, 0.0], "moment_of_the_cell_muB": 0.0, "work_function_eV": 4.68, "binding_within_the_cluster_lifted_off_and_frozen_eV": 1.09, "binding_of_that_frozen_cluster_to_the_slab_eV": 9.07, "distance_to_its_periodic_image_ang": 11.2, "atoms_from_its_middle_ang": ["Pd 1.44 0.01 0.00", "Pd -1.44 -0.01 0.00"], "nearest_slab_atoms_ang": ["W 2.37 1.34 -1.97", "W -2.30 -1.38 -1.97", "W 0.43 -1.36 -1.92", "W -0.36 1.32 -1.92", "W -3.14 1.26 -1.93", "W 3.20 -1.30 -1.93"]}}, "lone_adatom": {"binding_against_the_free_atom_eV": {"r²SCAN+rVV10": 5.04, "RPBE": 3.97, "PBEsol": 5.03}, "in_r²SCAN+rVV10": {"each_atom's_nearest_in_the_slab_ang": ["W 2.55, W 2.55, W 2.92"], "heights_over_the_clean_slab's_highest_atom_but_H_ang": [1.96], "largest_move_of_a_slab_atom_but_H_ang": 0.07, "bader_charge_e": -0.53, "atoms'_Hirshfeld_moments_muB": [0.0], "moment_of_the_cell_muB": 0.0, "work_function_eV": 4.78}}, "free_atom's_unpaired_electrons": {"r²SCAN+rVV10": 0.0, "RPBE": 0.0, "PBEsol": 0.0}, "bulk_metal_cohesive_energy_eV": {"r²SCAN+rVV10": 4.44, "RPBE": 3.09, "PBEsol": 4.44}, "clean_slab_in_r²SCAN+rVV10": {"work_function_eV": 4.98}, "run_times": ["search for a cluster's structures on the learned potential PET-MAD-S v1.6.0, 2 runs (97 to 98 atoms): 128 to 294 s each on 8 vCPUs (AMD EPYC).", "search for a cluster's structures on the learned potential PET-OMat-S v1.0.0, 2 runs (97 to 98 atoms): 97 to 163 s each on 8 vCPUs (AMD EPYC, Intel Xeon).", "r²SCAN+rVV10 points of a first look at a cluster (first steps chosen on PET-MAD-S v1.6.0, corrected to them), in the DFT code, 4 runs (97 to 98 atoms): 146 to 165 s each on 8 vCPUs (AMD EPYC).", "r²SCAN+rVV10 points of a first look at a cluster (first steps chosen on PET-OMat-S v1.0.0, corrected to them), in the DFT code, 4 runs (97 to 98 atoms): 141 to 148 s each on 8 vCPUs (AMD EPYC).", "r²SCAN+rVV10 points that relax a cluster (first steps chosen on PET-OMat-S v1.0.0, corrected to them), in the DFT code, 3 runs (97 to 98 atoms): 210 to 446 s each on 8 vCPUs (AMD EPYC).", "r²SCAN+rVV10 points that relax a cluster, with the search for lower states (first steps chosen on PET-OMat-S v1.0.0, corrected to them), in the DFT code (98 atoms): 466 s on 32 vCPUs (AMD EPYC).", "RPBE points that relax a cluster, with the search for lower states (first steps chosen on PET-OMat-S v1.0.0, corrected to them), in the DFT code (98 atoms): 231 s on 32 vCPUs (AMD EPYC).", "PBEsol points that relax a cluster, with the search for lower states (first steps chosen on PET-OMat-S v1.0.0, corrected to them), in the DFT code (98 atoms): 148 s on 32 vCPUs (AMD EPYC).", "r²SCAN+rVV10 single points of a cluster lifted off its slab, with the search for lower states, in the DFT code (2 atoms): 41 s on 8 vCPUs (AMD EPYC).", "r²SCAN+rVV10 relaxation of a bulk metal in the DFT code, 2 runs (1 atoms): 9 s each on 8 vCPUs (AMD EPYC).", "r²SCAN+rVV10 relaxation of a clean slab (96 atoms): 824 s on 16 vCPUs (AMD EPYC).", "test of whether clusters break a slab's bonds, on the learned potential PET-MAD-S v1.6.0 (100 atoms): 102 s on 4 vCPUs (AMD EPYC).", "test of whether clusters break a slab's bonds, on the learned potential PET-OMat-S v1.0.0 (100 atoms): 79 s on 4 vCPUs (AMD EPYC).", "r²SCAN+rVV10 points that relax a cluster, with the search for lower states (first steps chosen on PET-MAD-S v1.6.0, corrected to them), in the DFT code (97 atoms): 417 s on 32 vCPUs (AMD EPYC).", "RPBE relaxation of a bulk metal in the DFT code, 2 runs (1 atoms): 7 to 12 s each on 8 vCPUs (AMD EPYC).", "RPBE relaxation of a clean slab, 2 runs (96 atoms): 51 to 426 s each on 16 vCPUs (AMD EPYC).", "RPBE points that relax a cluster, with the search for lower states (first steps chosen on PET-MAD-S v1.6.0, corrected to them), in the DFT code (97 atoms): 190 s on 32 vCPUs (AMD EPYC).", "PBEsol relaxation of a bulk metal in the DFT code, 2 runs (1 atoms): 7 to 8 s each on 8 vCPUs (AMD EPYC).", "PBEsol relaxation of a clean slab, 2 runs (96 atoms): 50 to 368 s each on 16 vCPUs (AMD EPYC).", "PBEsol points that relax a cluster, with the search for lower states (first steps chosen on PET-MAD-S v1.6.0, corrected to them), in the DFT code (97 atoms): 193 s on 32 vCPUs (AMD EPYC).", "r²SCAN+rVV10 single point of a clean slab, with the search for lower states, in the DFT code (96 atoms): 764 s on 16 vCPUs (AMD EPYC).", "r²SCAN+rVV10 states of a free atom in the DFT code (1 atoms): 108 s on 8 vCPUs (AMD EPYC).", "RPBE single point of a clean slab, with the search for lower states, in the DFT code (96 atoms): 435 s on 16 vCPUs (AMD EPYC).", "RPBE states of a free atom in the DFT code (1 atoms): 18 s on 8 vCPUs (AMD EPYC).", "PBEsol single point of a clean slab, with the search for lower states, in the DFT code (96 atoms): 374 s on 16 vCPUs (AMD EPYC).", "PBEsol states of a free atom in the DFT code (1 atoms): 14 s on 8 vCPUs (AMD EPYC)."]}